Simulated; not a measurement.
{"series": "Reactions with AlI3 in the gas: exchange of ligands, by its Al–I, at a precursor's H", "what_changes": "the precursor, which may be a fragment of one or the product of its earlier exchanges, and may never have been made", "about": "These values are gathered from the members' own records, and the series may have further members that aren't given here. A pair of members is compared in the methods that have both. The methods disagree on it if two put it in opposite orders, each by more than any stated margin, and it's otherwise too close to tell if one is within that margin. Signs are counted likewise. A percentage is null where the mean size is within the margin. Agreement between methods doesn't show that they're right.", "quantities": [{"quantity": "the reaction's enthalpy at 298 K, in kJ/mol", "methods_and_checks": ["Single points in def2-TZVPD in PySCF, on ωB97X-D3(BJ) structures (or in a few cases ωB97X-V's) that the learned potential OrbMol-v2 proposed, with harmonic thermal terms. Each is one reaction of free molecules in the gas, which was listed by rule, and the pair may react faster in another way. Against measurements on small molecules, ωB97M-V missed three of our five marks. Its reaction enthalpies are off by 7 kJ/mol on average (8%) in 27 cases with no transition metal, which passed, and by 20 (24%) in 14 with one, which missed. Its 16 rates of abstraction are off threefold on average, which passed. Its 12 other rates are off twentyfold, and their changes between like cases by 106%, which missed. The worst are its only two of transition metals: Ti(NMe2)4 with NH3 is ten million times too slow, for no known reason, and Fe(CO)4 with H2, which changes spin, 20,000 times too fast. Its 20 activation energies are off by 7 kJ/mol (42%), which missed. In that order CCSD(T), which lacks that Ti case, is off by 6%, 16%, elevenfold, eightfold and 21%. Four more cases have no calculated rate. Nearly all the rates are of silanes and germanes, and none is of Mo, W, Ru, Rh or Ir, nor of an exchange between centres, a silylation, an addition to an oxo or a transfer of O."], "members": [{"member": "AlH(CH3)2 + AlI3 → Al(CH3)2I + AlHI2", "ωB97M-V": -22.4, "PW6B95-D3(BJ)": -19.6, "PBE0-D3(BJ)": -21.3, "r²SCAN-D4": -22.5}, {"member": "GeH4 + AlI3 → GeH3I + AlHI2", "ωB97M-V": 62.3, "PW6B95-D3(BJ)": 64.2, "PBE0-D3(BJ)": 63.9, "r²SCAN-D4": 65.5}, {"member": "MoH2Cp2 + AlI3 → MoHCp2I + AlHI2 (Cp is cyclopentadienyl, C5H5)", "note": "Its own record has doubts.", "ωB97M-V": 50.2, "PW6B95-D3(BJ)": 47.0, "PBE0-D3(BJ)": 52.1, "r²SCAN-D4": 57.4}, {"member": "SiH2Cl2 + AlI3 → SiHCl2I + AlHI2", "ωB97M-V": 62.3, "PW6B95-D3(BJ)": 64.6, "PBE0-D3(BJ)": 62.9, "r²SCAN-D4": 63.4}, {"member": "SiH2I2 + AlI3 → SiHI3 + AlHI2", "ωB97M-V": 62.8, "PW6B95-D3(BJ)": 62.8, "PBE0-D3(BJ)": 62.4, "r²SCAN-D4": 64.5}, {"member": "SiH3N(CH3)2 + AlI3 → SiH2IN(CH3)2 + AlHI2", "note": "Its own record has doubts.", "ωB97M-V": 37.6, "PW6B95-D3(BJ)": 40.9, "PBE0-D3(BJ)": 38.0, "r²SCAN-D4": 38.1}, {"member": "SiHCl3 + AlI3 → SiCl3I + AlHI2", "ωB97M-V": 69.3, "PW6B95-D3(BJ)": 71.7, "PBE0-D3(BJ)": 70.3, "r²SCAN-D4": 71.6}, {"member": "WH2Cp2 + AlI3 → WHCp2I + AlHI2 (Cp is cyclopentadienyl, C5H5)", "note": "Its own record has doubts.", "ωB97M-V": 49.6, "PW6B95-D3(BJ)": 48.4, "PBE0-D3(BJ)": 52.8, "r²SCAN-D4": 58.9}], "agreement": {"margin": 4.0, "all methods": {"on_each_member's_sign": {"agree": 8, "disagree": 0}, "on_each_pair's_order": {"agree": 24, "disagree": 0, "too_close_to_tell": 4}}, "PW6B95-D3(BJ) against ωB97M-V": {"on_each_member's_sign": {"agree": 8, "disagree": 0}, "on_each_pair's_order": {"agree": 24, "disagree": 0, "too_close_to_tell": 4}, "mean_difference": 1.04, "mean_absolute_difference_as_percent_of_the_mean_size": 4.1, "mean_absolute_difference_in_changes_between_members_as_percent_of_their_mean_size": 8.9}, "PBE0-D3(BJ) against ωB97M-V": {"on_each_member's_sign": {"agree": 8, "disagree": 0}, "on_each_pair's_order": {"agree": 24, "disagree": 0, "too_close_to_tell": 4}, "mean_difference": 1.17, "mean_absolute_difference_as_percent_of_the_mean_size": 2.4, "mean_absolute_difference_in_changes_between_members_as_percent_of_their_mean_size": 4.4}, "r²SCAN-D4 against ωB97M-V": {"on_each_member's_sign": {"agree": 8, "disagree": 0}, "on_each_pair's_order": {"agree": 24, "disagree": 0, "too_close_to_tell": 4}, "mean_difference": 3.15, "mean_absolute_difference_as_percent_of_the_mean_size": 6.1, "mean_absolute_difference_in_changes_between_members_as_percent_of_their_mean_size": 13.0}}}, {"quantity": "the enthalpy of the fastest path's highest saddle over the free reactants at 298 K, in kJ/mol", "methods_and_checks": ["Single points in def2-TZVPD in PySCF, on ωB97X-D3(BJ) structures (or in a few cases ωB97X-V's) that the learned potential OrbMol-v2 proposed, with harmonic thermal terms. Each is one reaction of free molecules in the gas, which was listed by rule, and the pair may react faster in another way. Against measurements on small molecules, ωB97M-V missed three of our five marks. Its reaction enthalpies are off by 7 kJ/mol on average (8%) in 27 cases with no transition metal, which passed, and by 20 (24%) in 14 with one, which missed. Its 16 rates of abstraction are off threefold on average, which passed. Its 12 other rates are off twentyfold, and their changes between like cases by 106%, which missed. The worst are its only two of transition metals: Ti(NMe2)4 with NH3 is ten million times too slow, for no known reason, and Fe(CO)4 with H2, which changes spin, 20,000 times too fast. Its 20 activation energies are off by 7 kJ/mol (42%), which missed. In that order CCSD(T), which lacks that Ti case, is off by 6%, 16%, elevenfold, eightfold and 21%. Four more cases have no calculated rate. Nearly all the rates are of silanes and germanes, and none is of Mo, W, Ru, Rh or Ir, nor of an exchange between centres, a silylation, an addition to an oxo or a transfer of O."], "members": [{"member": "GeH4 + AlI3 → GeH3I + AlHI2", "ωB97M-V": 85.7, "PW6B95-D3(BJ)": 73.8, "PBE0-D3(BJ)": 70.5, "r²SCAN-D4": 78.5}, {"member": "MoH2Cp2 + AlI3 → MoHCp2I + AlHI2 (Cp is cyclopentadienyl, C5H5)", "note": "Its own record has doubts.", "ωB97M-V": 17.4, "PW6B95-D3(BJ)": 3.1, "PBE0-D3(BJ)": 9.8, "r²SCAN-D4": 20.8}, {"member": "SiH2Cl2 + AlI3 → SiHCl2I + AlHI2", "ωB97M-V": 75.0, "PW6B95-D3(BJ)": 63.0, "PBE0-D3(BJ)": 58.4, "r²SCAN-D4": 68.5}, {"member": "SiH2I2 + AlI3 → SiHI3 + AlHI2", "ωB97M-V": 70.5, "PW6B95-D3(BJ)": 52.0, "PBE0-D3(BJ)": 49.6, "r²SCAN-D4": 63.7}, {"member": "SiH3N(CH3)2 + AlI3 → SiH2IN(CH3)2 + AlHI2", "note": "Its own record has doubts.", "ωB97M-V": 25.7, "PW6B95-D3(BJ)": 15.4, "PBE0-D3(BJ)": 11.3, "r²SCAN-D4": 16.8}, {"member": "SiHCl3 + AlI3 → SiCl3I + AlHI2", "ωB97M-V": 92.7, "PW6B95-D3(BJ)": 77.6, "PBE0-D3(BJ)": 74.3, "r²SCAN-D4": 83.5}, {"member": "WH2Cp2 + AlI3 → WHCp2I + AlHI2 (Cp is cyclopentadienyl, C5H5)", "note": "Its own record has doubts.", "ωB97M-V": 30.5, "PW6B95-D3(BJ)": 16.4, "PBE0-D3(BJ)": 22.2, "r²SCAN-D4": 33.6}], "agreement": {"margin": 4.0, "all methods": {"on_each_member's_sign": {"agree": 6, "disagree": 0, "too_close_to_tell": 1}, "on_each_pair's_order": {"agree": 18, "disagree": 0, "too_close_to_tell": 3}}, "PW6B95-D3(BJ) against ωB97M-V": {"on_each_member's_sign": {"agree": 6, "disagree": 0, "too_close_to_tell": 1}, "on_each_pair's_order": {"agree": 19, "disagree": 0, "too_close_to_tell": 2}, "mean_difference": -13.7, "mean_absolute_difference_as_percent_of_the_mean_size": 24.2, "mean_absolute_difference_in_changes_between_members_as_percent_of_their_mean_size": 8.5}, "PBE0-D3(BJ) against ωB97M-V": {"on_each_member's_sign": {"agree": 7, "disagree": 0}, "on_each_pair's_order": {"agree": 19, "disagree": 0, "too_close_to_tell": 2}, "mean_difference": -14.5, "mean_absolute_difference_as_percent_of_the_mean_size": 25.5, "mean_absolute_difference_in_changes_between_members_as_percent_of_their_mean_size": 16.0}, "r²SCAN-D4 against ωB97M-V": {"on_each_member's_sign": {"agree": 7, "disagree": 0}, "on_each_pair's_order": {"agree": 20, "disagree": 0, "too_close_to_tell": 1}, "mean_difference": -4.59, "mean_absolute_difference_as_percent_of_the_mean_size": 11.3, "mean_absolute_difference_in_changes_between_members_as_percent_of_their_mean_size": 16.0}}}]}